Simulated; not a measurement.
{"material": "I4/m Ti₅Te₄(110) on P-3m1 CaCd₂Sb₂(10-11)", "family": "metals on semiconductors and insulators", "design": {"substrate": "CaCd2Sb2", "film": "Ti5Te4", "fit": 1}, "method": "One abrupt interface between two stoichiometric slabs in vacuum, at 0 K, with the film strained to the substrate. Indices are on the axes of each space group's standard setting. Each crystal was relaxed beforehand in r²SCAN+rVV10 in VASP. The learned potential PET-MAD ranked its faces and endings, and with D3 chose the arrangement, and but for magnetic metals and some other magnets set the film's thinning and inner displacements and each slab's far face, which DFT holds as they are. r²SCAN+rVV10 in our DFT code (PAW, 480 eV, dipole correction) relaxed up to 6 Å on each side of the interface, and the same atoms of each slab alone, for up to three pairs of endings. The values are those of the pair with the highest work of separation less the cost of its two cuts, which is the potential's less what the bare slabs gain in DFT. Band edges are those of the unstrained bulk crystals in HSE06, plus any spin–orbit shift from r²SCAN in VASP, lined up by the atoms' potentials in each slab's middle, and followed to the interface along any field there.", "check_against_measurements": {"summary": "The barriers were compared with published measurements on 249 pairs, whatever face was measured and with a pair's two barriers related by its measured gap, and were 0.45 eV off for electrons and 0.53 for holes (root mean square), with the largest misses on wide gaps. Their differences between two substrates under one metal beat predicting none, though for electrons only narrowly without the gaps of over 5 eV, but those between two metals on one substrate didn't: they were 0.44 eV off against 0.38, though 70% of those measured at 0.2 eV or more had the right sign. The works were compared with those of 62 pairs, mostly from liquid drops on ceramics or glass and then raised by 28% (the median by which the solid metals' calculated surface energies exceed their liquids' measured surface tensions), and were 0.76 J/m² too high on average, most of all on nitrides, SiC and diamond, and their differences were worse than predicting none (1.04 against 0.54 J/m²). The dipole is unchecked. Where two metals' barriers were calculated to differ by 0.65 eV or more, the measured difference was typically a third of that, so a ranking of metals is the calculation's, and may not hold in real contacts. The 25 electron barriers that were calculated at 0.6 eV or less, with 1.5 eV or more for holes, were 0.5 eV too low on average. About a fifth of the library was added after this comparison: most of its magnets, ordered alloys and semimetals, every crystal of over 24 atoms, and those with Pr, Nd or a noble gas. Eleven electron barriers with those metals, seven of them Cr's, were then 0.77 eV off, or 0.43 without Cr on BN, which was 2.2 eV too low. Three more were stopped unfinished.", "properties": {"electron barrier": {"bar": "missed, with an error in a change of substrate of 0.63 eV, against a bar of 0.40 and 1.31 for predicting no change", "least_change_taken_as_resolved": "0.65 eV"}, "hole barrier": {"bar": "missed, with an error in a change of substrate of 0.80 eV, against a bar of 0.40 and 1.71 for predicting no change", "least_change_taken_as_resolved": "0.8 eV"}}, "failed": {"a barrier's change between two metals on one substrate": "an error of 0.44 eV, against a bar of 0.40 and 0.38 for predicting no change", "work of separation": "an error in a change of 1.04 J/m², against a bar of 0.45 and 0.54 for predicting no change"}}, "known_limit": "Against measurements of liquid metals on crystals with a gap, this method's works of separation did worse than predicting no change. They are those of ideal, clean faces, and can be many times the measured ones, above all on diamond, SiC and nitrides.", "warnings": ["Nothing tests how far the two crystals would react in time, or whether this interface could be grown. Other faces, endings or oxygen contents can give very different values."], "substrate": {"formula": "CaCd2Sb2", "space_group": "P-3m1", "lattice_lengths_A": [4.666, 4.666, 7.579], "face": "(10-11)", "cells_in_the_ending": 1, "outer_planes_before_relaxing": "Cd, Sb at 0.7 Å, Ca at 1.1 Å, Sb at 1.4 Å", "on_the_relaxed_bare_face": "each element's outermost atom lies at a depth of 0.0 Å for Cd, 0.0 Å for Sb and 0.6 Å for Ca", "hse06_gap_eV": 0.58, "r2scan_rvv10_gap_without_spin_orbit_coupling_eV": 0.54, "spin_orbit_coupling_included": true, "bare_ionisation_energy_eV": 3.87, "bare_electron_affinity_eV": 3.29}, "film": {"formula": "Ti5Te4", "space_group": "I4/m", "lattice_lengths_A": [10.152, 10.152, 3.738], "face": "(110)", "cells_in_the_ending": 1, "outer_planes_before_relaxing": "TiTe, Te at 0.8 Å, Ti at 2.0 Å, Ti at 2.4 Å", "on_the_relaxed_bare_face": "each element's outermost atom lies at a depth of 0.0 Å for Te and 0.6 Å for Ti", "note": "The lattice lengths are the unstrained crystal's, and the bare levels the strained film's.", "bare_work_function_eV": 3.8}, "fit": "3 cells of Ti₅Te₄(110) on 2 of CaCd₂Sb₂(10-11), with [1-1-3] along [2-1-1-3], in 80.1 Å² and 124 atoms; the film is strained by +2.5% and −2.8% in the plane and +0.3% along its normal", "values": {"electron_barrier_eV": 0.5, "hole_barrier_eV": 0.07, "work_of_separation_J_per_m2": 0.51, "shortest_distance_across_A": 3.02, "interface_dipole_eV": 0.01}, "standard_errors": {}, "definitions": {"electron_barrier_eV": "The substrate's conduction edge less the Fermi level.", "hole_barrier_eV": "The Fermi level less the substrate's valence edge.", "work_of_separation_J_per_m2": "The energy to part the interface into two relaxed slabs, with the film still strained.", "shortest_distance_across_A": "The shortest distance between an atom of the substrate and one of the film.", "interface_dipole_eV": "How far joining raises the film's levels against the substrate's, from where a common vacuum level puts them."}, "search": ["the learned potential PET-MAD, with D3's dispersion, relaxed 32 placings, and has a work of separation of 0.65 J/m² for this one", "CaCd₂Sb₂ ends, before relaxing and in one cell of its face, in Cd, Sb at 0.7 Å, Ca at 1.1 Å, Sb at 1.4 Å", "Ti₅Te₄ ends, before relaxing and in one cell of its face, in TiTe, Te at 0.8 Å, Ti at 2.0 Å, Ti at 2.4 Å"], "other_endings": [], "bonding": "shortest distance across 3.02 Å (Te–Cd, the film's atom first); contacts within 1.17 times their covalent radii and 0.7 Å of both atoms' shortest: Te–Cd 2.5 per nm² at 3.02–3.08 Å, Ti–Sb 2.5 per nm² at 3.07–3.28 Å, Ti–Cd 2.5 per nm² at 3.20–3.28 Å", "structure": {"cell_A": [[2.333, 8.589, 0.0], [-9.332, 0.0, 0.0], [0.0, 0.0, 50.4]], "symbols": "Cd Sb Ca Sb Cd Cd Sb Ca Sb Cd Cd Sb Ca Sb Cd Cd Sb Ca Sb Cd Cd Sb Ca Sb Cd Cd Sb Ca Sb Cd Cd Sb Ca Sb Cd Cd Sb Ca Sb Cd Cd Sb Ca Sb Cd Cd Sb Ca Sb Cd Cd Sb Ca Sb Cd Cd Sb Ca Sb Cd Cd Sb Ca Sb Cd Cd Sb Ca Sb Cd Te Ti Te Ti Ti Ti Te Ti Te Te Ti Te Ti Ti Ti Te Ti Te Te Ti Te Ti Ti Ti Te Ti Te Te Ti Te Ti Ti Ti Te Ti Te Te Ti Te Ti Ti Ti Te Ti Te Te Ti Te Ti Ti Ti Te Ti Te", "substrate_atoms": 70, "positions_from_the_learned_potential_A": [[-4.67, 2.03, 6.66], [-2.34, 3.58, 6.77], [-4.67, 5.71, 7.34], [-2.34, 7.91, 7.38], [-2.34, 0.67, 8.39], [-2.33, 3.91, 9.62], [-4.67, 5.42, 10.47], [-2.33, 7.67, 10.74], [-2.33, 1.3, 11.13], [-4.67, 2.83, 11.84], [-4.67, 5.83, 13.29], [-2.33, 7.36, 14.01], [-2.33, 0.98, 14.35], [-4.67, 3.2, 14.7], [-2.33, 4.73, 15.41], [-2.33, 7.73, 16.86], [-2.33, 0.67, 17.57], [-4.67, 2.89, 17.92], [-2.33, 5.1, 18.26], [-4.67, 6.63, 18.97], [-2.33, 1.04, 20.43], [-4.67, 2.57, 21.14], [-2.33, 4.79, 21.48], [-4.67, 7.0, 21.83], [-2.33, 8.53, 22.54], [-4.67, 2.94, 23.99], [-2.32, 4.49, 24.62], [-4.68, 6.65, 25.07], [-4.69, 0.31, 25.37], [-2.3, 1.83, 25.93], [-2.28, 5.03, 27.4], [-4.64, 6.46, 28.37], [-2.26, 8.59, 28.49], [-2.3, 2.23, 28.69], [-4.64, 3.75, 28.98], [-0.0, 2.03, 6.66], [-7.0, 3.58, 6.77], [-0.0, 5.71, 7.34], [-7.0, 7.91, 7.38], [-7.0, 0.67, 8.39], [-7.0, 3.91, 9.62], [0.0, 5.42, 10.47], [-7.0, 7.67, 10.74], [-7.0, 1.3, 11.13], [0.0, 2.83, 11.84], [-0.0, 5.83, 13.29], [-7.0, 7.36, 14.01], [-7.0, 0.98, 14.35], [-0.0, 3.2, 14.7], [-7.0, 4.73, 15.41], [-7.0, 7.73, 16.86], [-7.0, 0.67, 17.57], [-0.0, 2.89, 17.92], [-7.0, 5.1, 18.26], [0.0, 6.63, 18.97], [-7.0, 1.04, 20.43], [0.0, 2.57, 21.14], [-7.0, 4.79, 21.48], [-0.0, 7.0, 21.83], [-7.0, 8.53, 22.54], [-0.0, 2.94, 23.99], [-7.02, 4.42, 24.74], [-0.0, 6.67, 25.08], [0.01, 0.26, 25.38], [-7.04, 1.81, 26.16], [-7.04, 5.06, 27.5], [-0.04, 6.31, 28.65], [2.29, 8.55, 28.6], [-6.99, 2.15, 29.05], [-0.04, 3.62, 29.56], [-8.08, 2.32, 43.74], [-0.69, 7.84, 43.21], [-7.25, 7.65, 42.95], [-7.5, 0.44, 41.77], [-4.52, 0.42, 41.25], [-1.55, 0.39, 40.87], [-8.78, 1.78, 39.7], [-6.02, 1.58, 39.08], [1.43, 7.14, 38.88], [-6.92, 0.89, 36.54], [0.53, 6.45, 36.34], [-1.37, 0.5, 35.75], [-8.63, 1.94, 34.58], [-0.92, 7.54, 34.16], [1.97, 7.54, 33.66], [-7.6, 0.38, 32.54], [-7.16, 3.0, 31.9], [-2.09, 0.02, 31.72], [-3.42, 8.05, 43.74], [-7.69, 4.97, 43.21], [-4.92, 4.79, 42.95], [-2.83, 6.17, 41.77], [0.14, 6.14, 41.25], [-6.22, 6.11, 40.87], [-4.12, 7.51, 39.7], [-1.36, 7.31, 39.08], [-5.57, 4.28, 38.88], [-2.26, 6.62, 36.54], [-6.47, 3.59, 36.34], [-6.06, 6.25, 35.73], [-3.9, 7.62, 34.55], [-7.98, 4.75, 34.1], [-4.98, 4.79, 33.7], [-2.85, 6.13, 32.41], [-4.84, 0.26, 32.33], [-6.69, 5.7, 31.69], [-1.08, 5.18, 43.74], [-5.35, 2.11, 43.21], [-2.59, 1.92, 42.95], [-0.5, 3.31, 41.77], [-6.86, 3.28, 41.25], [-3.88, 3.25, 40.87], [-1.79, 4.65, 39.7], [0.97, 4.44, 39.08], [-3.24, 1.42, 38.88], [0.08, 3.75, 36.54], [-4.14, 0.73, 36.34], [-3.71, 3.4, 35.75], [-1.61, 4.8, 34.55], [-5.71, 1.98, 34.2], [-2.65, 1.84, 33.72], [-0.58, 3.25, 32.54], [-0.1, 5.88, 31.82], [-4.36, 2.89, 31.84]], "relaxed_positions_A": [[-4.67, 2.03, 6.66], [-2.34, 3.58, 6.77], [-4.67, 5.71, 7.34], [-2.34, 7.91, 7.38], [-2.34, 0.67, 8.39], [-2.33, 3.91, 9.62], [-4.67, 5.42, 10.47], [-2.33, 7.67, 10.74], [-2.33, 1.3, 11.13], [-4.67, 2.83, 11.84], [-4.67, 5.83, 13.29], [-2.33, 7.36, 14.01], [-2.33, 0.98, 14.35], [-4.67, 3.2, 14.7], [-2.33, 4.73, 15.41], [-2.33, 7.73, 16.86], [-2.33, 0.67, 17.57], [-4.67, 2.89, 17.92], [-2.33, 5.1, 18.26], [-4.67, 6.63, 18.97], [-2.33, 1.04, 20.43], [-4.67, 2.57, 21.14], [-2.33, 4.79, 21.48], [-4.67, 7.0, 21.83], [-2.33, 8.53, 22.54], [-4.67, 2.94, 23.99], [-2.32, 4.51, 24.63], [-4.67, 6.67, 25.08], [-4.69, 0.32, 25.37], [-2.3, 1.85, 25.93], [-2.28, 5.01, 27.43], [-4.65, 6.47, 28.36], [-2.26, 8.6, 28.48], [-2.3, 2.22, 28.7], [-4.64, 3.75, 28.99], [-0.0, 2.03, 6.66], [-7.0, 3.58, 6.77], [-0.0, 5.71, 7.34], [-7.0, 7.91, 7.38], [-7.0, 0.67, 8.39], [-7.0, 3.91, 9.62], [0.0, 5.42, 10.47], [-7.0, 7.67, 10.74], [-7.0, 1.3, 11.13], [0.0, 2.83, 11.84], [0.0, 5.83, 13.29], [-7.0, 7.36, 14.01], [-7.0, 0.98, 14.35], [0.0, 3.2, 14.7], [-7.0, 4.73, 15.41], [-7.0, 7.73, 16.86], [-7.0, 0.67, 17.57], [0.0, 2.89, 17.92], [-7.0, 5.1, 18.26], [0.0, 6.63, 18.97], [-7.0, 1.04, 20.43], [0.0, 2.57, 21.14], [-7.0, 4.79, 21.48], [0.0, 7.0, 21.83], [-7.0, 8.53, 22.54], [0.0, 2.94, 23.99], [-7.01, 4.44, 24.73], [-0.0, 6.68, 25.09], [0.01, 0.27, 25.38], [-7.04, 1.84, 26.13], [-7.05, 5.01, 27.54], [-0.03, 6.32, 28.63], [2.29, 8.57, 28.61], [-6.99, 2.15, 29.02], [-0.02, 3.64, 29.57], [-8.07, 2.33, 43.76], [-0.67, 7.85, 43.23], [-7.24, 7.66, 42.97], [-7.48, 0.46, 41.79], [-4.51, 0.43, 41.27], [-1.54, 0.4, 40.89], [-8.77, 1.8, 39.73], [-6.01, 1.6, 39.1], [1.44, 7.16, 38.9], [-6.91, 0.9, 36.57], [0.54, 6.47, 36.37], [-1.37, 0.5, 35.76], [-8.65, 1.93, 34.6], [-0.87, 7.49, 34.19], [2.03, 7.59, 33.67], [-7.58, 0.4, 32.56], [-7.19, 3.04, 31.95], [-2.11, 0.01, 31.75], [-3.4, 8.06, 43.76], [-7.67, 4.99, 43.23], [-4.91, 4.8, 42.97], [-2.82, 6.18, 41.79], [0.16, 6.16, 41.27], [-6.2, 6.13, 40.89], [-4.1, 7.52, 39.73], [-1.34, 7.32, 39.1], [-5.55, 4.29, 38.9], [-2.24, 6.63, 36.57], [-6.46, 3.6, 36.37], [-6.05, 6.26, 35.74], [-3.91, 7.64, 34.57], [-7.99, 4.75, 34.12], [-4.95, 4.81, 33.71], [-2.84, 6.14, 32.48], [-4.83, 0.24, 32.44], [-6.69, 5.71, 31.7], [-1.07, 5.2, 43.76], [-5.34, 2.12, 43.23], [-2.57, 1.94, 42.97], [-0.48, 3.32, 41.79], [-6.84, 3.29, 41.27], [-3.87, 3.26, 40.89], [-1.77, 4.66, 39.73], [0.99, 4.46, 39.1], [-3.22, 1.43, 38.9], [0.09, 3.77, 36.57], [-4.12, 0.74, 36.37], [-3.72, 3.4, 35.76], [-1.62, 4.78, 34.6], [-5.74, 2.02, 34.22], [-2.62, 1.86, 33.75], [-0.58, 3.25, 32.56], [-0.1, 5.86, 31.88], [-4.36, 2.88, 31.87]], "largest_force_eV_per_A": 0.061}, "run_times": ["structure search with the learned potential PET-MAD and D3 (124 atoms): 153 s on 16 vCPUs (AMD EPYC).", "r²SCAN+rVV10 potentials and edges of a bulk crystal in our DFT code (5 atoms): 4 s on 16 vCPUs (AMD EPYC).", "HSE06 band edges of a bulk crystal in our DFT code (5 atoms): 7 s on 16 vCPUs (AMD EPYC).", "r²SCAN+rVV10 relaxation of a slab in our DFT code, 3 runs (54 to 124 atoms): 172 to 591 s each on 16 vCPUs (Intel Xeon).", "r²SCAN+rVV10 single point of a slab in our DFT code, 3 runs (54 to 124 atoms): 113 to 409 s each on 16 vCPUs (Intel Xeon)."]}